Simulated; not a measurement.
{"series": "Ordered monolayers: R = 11-aminoundecyl; bare Ta(110); 3.72 molecules per nm²", "what_changes": "the head", "about": "These values are gathered from the members' own records, and the series may have further members that aren't given here. A pair of members is compared in the methods that have both. The methods disagree on it if two put it in opposite orders, each by more than any stated margin, and it's otherwise too close to tell if one is within that margin. Signs are counted likewise. A percentage is null where the mean size is within the margin. Agreement between methods doesn't show that they're right.", "quantities": [{"quantity": "the energy of the equation, per molecule, in eV", "methods_and_checks": ["Plane-wave PAW DFT in VASP 6.6.1, at 0 K with no vibrations. rev-vdW-DF2 relaxed the structures, and r²SCAN+rVV10, optB88-vdW and BEEF-vdW are single points on those. These calculations missed our marks against measured monolayers, as their changes of work function are off by 69 to 87%, mostly too negative, and their energies are unchecked. A second, harder search of 55 random layers found a packing over 0.1 eV lower for 3 of them, by up to 0.3 eV (16%). It moved their changes of work function, which depend strongly on the packing, by about 0.14 eV (12%) on average, and by up to 1.6 eV."], "members": [{"member": "R–COOH → RCOO* + ½ H₂", "note": "A carboxylate has bent over, and binds through its carbon too, with two single C–O bonds. Its dipole is unlike the upright form's.", "rev-vdW-DF2": -4.44, "r²SCAN+rVV10": -4.85, "optB88-vdW": -4.85, "BEEF-vdW": -3.71}, {"member": "R–PO(OH)₂ → RPO₃H* + ½ H₂", "rev-vdW-DF2": -4.0, "r²SCAN+rVV10": -4.28, "optB88-vdW": -4.52, "BEEF-vdW": -3.46}, {"member": "R–SH → RS* + ½ H₂", "rev-vdW-DF2": -3.76, "r²SCAN+rVV10": -4.09, "optB88-vdW": -4.04, "BEEF-vdW": -3.31}], "agreement": {"margin": 0.1, "all methods": {"on_each_member's_sign": {"agree": 3, "disagree": 0}, "on_each_pair's_order": {"agree": 3, "disagree": 0}}, "r²SCAN+rVV10 against rev-vdW-DF2": {"on_each_member's_sign": {"agree": 3, "disagree": 0}, "on_each_pair's_order": {"agree": 3, "disagree": 0}, "mean_difference": -0.34, "mean_absolute_difference_as_percent_of_the_mean_size": 8.4, "mean_absolute_difference_in_changes_between_members_as_percent_of_their_mean_size": 19.1}, "optB88-vdW against rev-vdW-DF2": {"on_each_member's_sign": {"agree": 3, "disagree": 0}, "on_each_pair's_order": {"agree": 3, "disagree": 0}, "mean_difference": -0.403, "mean_absolute_difference_as_percent_of_the_mean_size": 9.9, "mean_absolute_difference_in_changes_between_members_as_percent_of_their_mean_size": 35.3}, "BEEF-vdW against rev-vdW-DF2": {"on_each_member's_sign": {"agree": 3, "disagree": 0}, "on_each_pair's_order": {"agree": 3, "disagree": 0}, "mean_difference": 0.573, "mean_absolute_difference_as_percent_of_the_mean_size": 14.1, "mean_absolute_difference_in_changes_between_members_as_percent_of_their_mean_size": 41.2}}}, {"quantity": "the change of work function, in eV", "methods_and_checks": ["Plane-wave PAW DFT in VASP 6.6.1, at 0 K with no vibrations. rev-vdW-DF2 relaxed the structures, and r²SCAN+rVV10, optB88-vdW and BEEF-vdW are single points on those. These calculations missed our marks against measured monolayers, as their changes of work function are off by 69 to 87%, mostly too negative, and their energies are unchecked. A second, harder search of 55 random layers found a packing over 0.1 eV lower for 3 of them, by up to 0.3 eV (16%). It moved their changes of work function, which depend strongly on the packing, by about 0.14 eV (12%) on average, and by up to 1.6 eV."], "members": [{"member": "R–COOH → RCOO* + ½ H₂", "note": "A carboxylate has bent over, and binds through its carbon too, with two single C–O bonds. Its dipole is unlike the upright form's.", "rev-vdW-DF2": -1.33, "r²SCAN+rVV10": -1.51, "optB88-vdW": -1.28, "BEEF-vdW": -1.24}, {"member": "R–PO(OH)₂ → RPO₃H* + ½ H₂", "rev-vdW-DF2": -3.23, "r²SCAN+rVV10": -3.44, "optB88-vdW": -3.2, "BEEF-vdW": -3.08}, {"member": "R–SH → RS* + ½ H₂", "rev-vdW-DF2": -2.55, "r²SCAN+rVV10": -2.71, "optB88-vdW": -2.52, "BEEF-vdW": -2.46}], "agreement": {"margin": 0.3, "all methods": {"on_each_member's_sign": {"agree": 3, "disagree": 0}, "on_each_pair's_order": {"agree": 3, "disagree": 0}}, "r²SCAN+rVV10 against rev-vdW-DF2": {"on_each_member's_sign": {"agree": 3, "disagree": 0}, "on_each_pair's_order": {"agree": 3, "disagree": 0}, "mean_difference": -0.183, "mean_absolute_difference_as_percent_of_the_mean_size": 7.7, "mean_absolute_difference_in_changes_between_members_as_percent_of_their_mean_size": 2.6}, "optB88-vdW against rev-vdW-DF2": {"on_each_member's_sign": {"agree": 3, "disagree": 0}, "on_each_pair's_order": {"agree": 3, "disagree": 0}, "mean_difference": 0.0367, "mean_absolute_difference_as_percent_of_the_mean_size": 1.5, "mean_absolute_difference_in_changes_between_members_as_percent_of_their_mean_size": 1.1}, "BEEF-vdW against rev-vdW-DF2": {"on_each_member's_sign": {"agree": 3, "disagree": 0}, "on_each_pair's_order": {"agree": 3, "disagree": 0}, "mean_difference": 0.11, "mean_absolute_difference_as_percent_of_the_mean_size": 4.6, "mean_absolute_difference_in_changes_between_members_as_percent_of_their_mean_size": 3.2}}}]}